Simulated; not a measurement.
{"formula": "Y3InGe2", "space_group": "Pnma", "property": "orbital make-up of the electronic states", "method": {"name": "r²SCAN, with Löwdin's projections of the states", "program": "our DFT code", "known_error": "In our tests on 61 crystals, our DFT code and VASP agreed within 0.05 eV on a centre and 1 point on a share nine times in ten, but another choice of orbitals often changes a share by 10 to 60% of itself, and typically moves a centre by 0.1 eV, or by 0.3 for an early metal's d and 0.7 for a metal's p."}, "notes": ["Our DFT code projects the states on free atoms' orbitals, made orthogonal by Löwdin's method, and our own script averages over energy, so counts and shares are approximate.", "A shell's centre is the mean energy of the middle 80% of its filled states, over all its element's atoms, and its marks are the means around their 10% and 90% points. Its count includes its share of the bonds, so a formally empty shell has one too.", "Energies are from the Fermi level, and states are counted down to −17 eV. A shell may have gaps between its marks, so its centre is a mean and needn't be a level. Weight in a distant band can pull a mark far out, and the centre too.", "Densities of states are of both spins, and are converged to about 5%, except beside narrow peaks and in dips. Those at the Fermi level are averaged over about 0.1 eV, so beside a steep edge they take in its tail.", "The rest of the states lies in shells that aren't named, such as most elements' outer s, or in no orbital, as between the atoms. Most metals' empty p shells aren't projected on, so their neighbours' counts and shares take in part of that weight.", "The d shell of Y is wide enough to take in part of the neighbours' states, so its weight in the filled states and at the Fermi level can be too high.", "These states are calculated without spin–orbit coupling, which would split In 5p."], "caution": "The crystal's structure or ground state is in some doubt; see the notes after the results.", "values": {"filled_shells": {"Y 4d": {"electrons_per_atom": 2.1, "centre_eV": -1.89, "lower_mark_eV": -6.5, "upper_mark_eV": -0.3}, "In 5s": {"electrons_per_atom": 1.0, "centre_eV": -6.54, "lower_mark_eV": -9.8, "upper_mark_eV": -2.9}, "In 5p": {"electrons_per_atom": 2.2, "centre_eV": -3.23, "lower_mark_eV": -8.9, "upper_mark_eV": -0.8}, "Ge 4s": {"electrons_per_atom": 1.3, "centre_eV": -8.65, "lower_mark_eV": -9.9, "upper_mark_eV": -5.2}, "Ge 4p": {"electrons_per_atom": 3.1, "centre_eV": -2.49, "lower_mark_eV": -4.9, "upper_mark_eV": -1.1}}, "states_at_the_fermi_level_per_eV_per_atom": 0.4, "mean_states_per_eV_per_atom_in_ranges_from_the_fermi_level": {"−1.5 to 0 eV": 0.53, "−0.3 to 0 eV": 0.5, "0 to 0.3 eV": 0.37, "0 to 1.5 eV": 0.54}, "shares_at_the_fermi_level_percent": {"Y 4d": 76, "Ge 4p": 9, "In 5p": 7, "In 5s": 2, "Ge 4s": 1, "the rest": 6}, "states_at_the_fermi_level_per_eV_per_atom_of_its_element": {"Y 4d": 0.6, "In 5s": 0.045, "In 5p": 0.16, "Ge 4s": 0.01, "Ge 4p": 0.11}}, "structure": {"cell": {"a": 11.904, "b": 4.267, "c": 11.765}, "sites": [["Y", "4c", 0.051, 0.25, 0.1186], ["Y", "4c", 0.1922, 0.25, 0.8119], ["Y", "4c", 0.369, 0.25, 0.0685], ["In", "4c", 0.1374, 0.25, 0.3647], ["Ge", "4c", 0.3192, 0.25, 0.5074], ["Ge", "4c", 0.4926, 0.25, 0.8164]], "relaxed_in": "r²SCAN", "starting_structure": "a guess, made by putting other elements into a known structure and scaling its cell"}, "ground_state": {"method": "r²SCAN", "program": "our DFT code", "energy_above_hull_meV_per_atom": 169, "magnetic_order": "ferromagnetic", "kind_of_order_is_decided_in_this_method": false}, "notes_on_the_results": {"notes": ["Within 1.5 eV of the Fermi level the density of states, per eV and atom and averaged over about 0.1 eV, is highest (0.69) at −1.15 eV. Within 1.5 eV of the Fermi level it is lowest (0.36) at +0.10 eV.", "The remaining notes are on the crystal's structure and ground state.", "The magnetic order is undecided, since a rougher run with opposed spins, which are slight within the atomic spheres, ended near or below parallel spins and wasn't followed up. DFT often gives a metal weak moments that the real one lacks, so this one's may not be real."]}, "run_times": {"this_property": ["Our DFT code, r²SCAN single point with density of states (24 atoms, 72 k-points, 576-point k-mesh for the density of states, spin-polarised): 5.2 min on 16 vCPUs (AMD EPYC)."]}}